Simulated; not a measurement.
{"formula": "Fr4RbP4", "space_group": "Cm", "property": "magnetic ground state among collinear orders", "method": {"name": "r²SCAN+rVV10", "program": "dft", "known_error": "On insulators without a U in our tests, it told rightly whether a magnet has a net moment or is an antiferromagnet in 124 of 135, missed measured ordered moments by 0.4 μB on average, and gave an order to 9 of 22 that really have none."}, "notes": ["The moments are spins alone, and a site's is that within a sphere whose radius is about 0.4 of its atom's shortest bond.", "A label such as P1 counts that element's sites, in the structure's order.", "The values leave out spin–orbit coupling.", "Nearly all the compounds of Fr from which the hull is built are copies of like elements' compounds, so a missing competing phase is likelier than usual."], "caution": "Some of these results are doubtful; see the notes after them.", "structure": {"cell": {"a": 12.26, "b": 5.627, "c": 10.693, "beta": 116.76}, "sites": [["Fr", "2a", 0, 0, 0], ["Fr", "2a", 0.1057, 0, 0.408], ["Fr", "2a", 0.2449, 0, 0.8373], ["Fr", "2a", 0.4848, 0, 0.6632], ["Rb", "2a", 0.3562, 0, 0.2554], ["P", "2a", 0.658, 0, 0.2262], ["P", "2a", 0.7174, 0, 0.0614], ["P", "2a", 0.7738, 0, 0.6133], ["P", "2a", 0.8192, 0, 0.4377]], "relaxed_in": "r²SCAN+rVV10", "starting_structure": "a guess, made by putting other elements into another crystal's structure, with its cell estimated from like compounds, by learned potentials and a fit to DFT's volumes"}, "values": {"magnetic_order": "antiferromagnetic", "kind_of_order_is_decided_in_this_method": true, "net_moment_μB_per_formula_unit": 0.0, "site_moments_μB": {"P1": [0.1, -0.1], "P2": [0.03, -0.03], "P3": [0.04, -0.04], "P4": [0.08, -0.08]}, "list_of_orders": [{"order": "the ground state's order", "energy_meV_per_magnetic_atom": -9.6}, {"order": "parallel spins", "energy_meV_per_magnetic_atom": 0}, {"order": "no moments", "energy_meV_per_magnetic_atom": 12.1}]}, "ground_state": {"method": "r²SCAN+rVV10", "program": "dft", "energy_above_hull_meV_per_atom": 7}, "notes_on_the_results": {"notes": ["By their coarse meshes of k-points, the list's energies can be several meV off.", "Spins are parallel out to 2.24 Å, and opposed in all of the P1–P1 pairs at 5.63 Å and in all of the P4–P4 pairs at 5.63 Å. The spins form alternating (1 1 −1) layers, 4.9 Å apart.", "This is the lowest state found from seven collinear starts. The list's distances and energies, per magnetic atom, are from rougher runs with fewer k-points, on the structure relaxed from parallel spins. With the two compared states relaxed and with the full k-points, this state lies 9.3 meV per magnetic atom below parallel spins. Most of the moment lies outside the spheres of the atoms that count as magnetic, so these energies aren't couplings between those atoms' spins. The atoms that count as magnetic here are half of the P.", "In r²SCAN+rVV10, a gap as narrow as this crystal's is often half the real one, or less."]}}